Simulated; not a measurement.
{"series": "Paramagnetic pairs with Mg on a site of Si in β-Si₃N₄, at the charge -1", "what_changes": "its partner (a small v is a vacancy)", "about": "These values are gathered from the members' own records, and the series may have further members that aren't given here. A pair of members is compared in the methods that have both. The methods disagree on it if two put it in opposite orders, each by more than any stated margin, and it's otherwise too close to tell if one is within that margin. Signs are counted likewise. A percentage is null where the mean size is within the margin. Agreement between methods doesn't show that they're right.", "quantities": [{"quantity": "the principal hyperfine coupling of ¹⁴N, for the shell and along the axis where it's largest in HSE06, in MHz", "methods_and_checks": ["These are calculated by DFT in VASP, in HSE06, a dielectric-dependent PBE0, r²SCAN and PBEsol, all at HSE06's static structure, with no spin–orbit coupling. Even in the hybrids, a small isotropic part can be off by tens of per cent or more for that reason, as each record's tests on radicals show. Each cell has one k-point. For the same spin density a coupling goes as 1/S. Against measured couplings, HSE06's median error in size was 7% for nuclei other than transition-metal guests' own, which passed our check, and 39% for those, which missed it: d³ and d⁵ ions were too small, and the d⁷ and d⁸ ions of Co, Ni and Cu too large."], "members": [{"member": "C_Si, S = 1/2", "HSE06": 92.2, "DD-PBE0": 92.0, "r²SCAN": 108.0, "PBEsol": 72.8}, {"member": "Ge_Si, S = 1/2", "HSE06": 99.4, "DD-PBE0": 99.2, "r²SCAN": 117.0, "PBEsol": 71.5}, {"member": "Hf_Si, S = 1/2", "HSE06": 87.7, "DD-PBE0": 87.5, "r²SCAN": 104.0, "PBEsol": 64.8}, {"member": "O_i, S = 1/2", "HSE06": 44.4, "DD-PBE0": 44.3, "r²SCAN": 47.1, "PBEsol": 34.1}, {"member": "Ti_Si, S = 1/2", "HSE06": 95.6, "DD-PBE0": 95.4, "r²SCAN": 111.0, "PBEsol": 64.9}], "agreement": {"margin": 1.0, "all methods": {"on_each_member's_sign": {"agree": 5, "disagree": 0}, "on_each_pair's_order": {"agree": 7, "disagree": 2, "too_close_to_tell": 1}}, "DD-PBE0 against HSE06": {"on_each_member's_sign": {"agree": 5, "disagree": 0}, "on_each_pair's_order": {"agree": 10, "disagree": 0}, "mean_difference": -0.18, "mean_absolute_difference_as_percent_of_the_mean_size": 0.2, "mean_absolute_difference_in_changes_between_members_as_percent_of_their_mean_size": 0.2}, "r²SCAN against HSE06": {"on_each_member's_sign": {"agree": 5, "disagree": 0}, "on_each_pair's_order": {"agree": 10, "disagree": 0}, "mean_difference": 13.6, "mean_absolute_difference_as_percent_of_the_mean_size": 16.2, "mean_absolute_difference_in_changes_between_members_as_percent_of_their_mean_size": 26.0}, "PBEsol against HSE06": {"on_each_member's_sign": {"agree": 5, "disagree": 0}, "on_each_pair's_order": {"agree": 7, "disagree": 2, "too_close_to_tell": 1}, "mean_difference": -22.2, "mean_absolute_difference_as_percent_of_the_mean_size": 26.5, "mean_absolute_difference_in_changes_between_members_as_percent_of_their_mean_size": 41.8}}}, {"quantity": "the principal hyperfine coupling of ²⁹Si, for the shell and along the axis where it's largest in HSE06, in MHz", "methods_and_checks": ["These are calculated by DFT in VASP, in HSE06, a dielectric-dependent PBE0, r²SCAN and PBEsol, all at HSE06's static structure, with no spin–orbit coupling. Even in the hybrids, a small isotropic part can be off by tens of per cent or more for that reason, as each record's tests on radicals show. Each cell has one k-point. For the same spin density a coupling goes as 1/S. Against measured couplings, HSE06's median error in size was 7% for nuclei other than transition-metal guests' own, which passed our check, and 39% for those, which missed it: d³ and d⁵ ions were too small, and the d⁷ and d⁸ ions of Co, Ni and Cu too large."], "members": [{"member": "C_Si, S = 1/2", "HSE06": 29.9, "DD-PBE0": 29.9, "r²SCAN": 29.3, "PBEsol": 23.5}, {"member": "Ge_Si, S = 1/2", "HSE06": 29.7, "DD-PBE0": 29.7, "r²SCAN": 28.9, "PBEsol": 21.9}, {"member": "Hf_Si, S = 1/2", "HSE06": 29.3, "DD-PBE0": 29.3, "r²SCAN": 28.6, "PBEsol": 21.2}, {"member": "O_i, S = 1/2", "HSE06": -8.18, "DD-PBE0": -8.32, "r²SCAN": -6.33, "PBEsol": -8.58}, {"member": "Ti_Si, S = 1/2", "HSE06": 29.4, "DD-PBE0": 29.4, "r²SCAN": 28.3, "PBEsol": 20.8}], "agreement": {"margin": 1.0, "all methods": {"on_each_member's_sign": {"agree": 5, "disagree": 0}, "on_each_pair's_order": {"agree": 4, "disagree": 0, "too_close_to_tell": 6}}, "DD-PBE0 against HSE06": {"on_each_member's_sign": {"agree": 5, "disagree": 0}, "on_each_pair's_order": {"agree": 4, "disagree": 0, "too_close_to_tell": 6}, "mean_difference": -0.028, "mean_absolute_difference_as_percent_of_the_mean_size": 0.1, "mean_absolute_difference_in_changes_between_members_as_percent_of_their_mean_size": 0.4}, "r²SCAN against HSE06": {"on_each_member's_sign": {"agree": 5, "disagree": 0}, "on_each_pair's_order": {"agree": 4, "disagree": 0, "too_close_to_tell": 6}, "mean_difference": -0.27, "mean_absolute_difference_as_percent_of_the_mean_size": 4.0, "mean_absolute_difference_in_changes_between_members_as_percent_of_their_mean_size": 8.0}, "PBEsol against HSE06": {"on_each_member's_sign": {"agree": 5, "disagree": 0}, "on_each_pair's_order": {"agree": 4, "disagree": 0, "too_close_to_tell": 6}, "mean_difference": -6.26, "mean_absolute_difference_as_percent_of_the_mean_size": 24.7, "mean_absolute_difference_in_changes_between_members_as_percent_of_their_mean_size": 23.6}}}]}